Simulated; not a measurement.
{"series": "Adsorption of ethyl compounds, EtX, on 4H-SiC(0001), with one H on each top Si atom", "what_changes": "the head group X", "about": "These values are gathered from the members' own records, and the series may have further members that aren't given here. A pair of members is compared in the methods that have both. The methods disagree on it if two put it in opposite orders, each by more than any stated margin, and it's otherwise too close to tell if one is within that margin. Signs are counted likewise. A percentage is null where the mean size is within the margin. Agreement between methods doesn't show that they're right.", "quantities": [{"quantity": "adsorption energy, in eV", "methods_and_checks": ["Plane-wave PAW DFT, with one adsorbate in a periodic slab's cell. A learned potential proposed the poses, r²SCAN+rVV10 relaxed the best, and the other functionals took its lowest structure, which they relaxed again on metals and left as it was elsewhere, so another form may be lower in them. Each value is for the lowest structure found in which the adsorbate stays whole, counted from the clean slab and the free adsorbate, and is negative for binding. A member that reacted in every start, or in effect in its lowest structure, is missing. Reactions weren't searched for and no barrier was calculated, so a member with no remark on a lower product may be only metastable too. Members can also differ in their cell, as each one's coverage shows, and unlike surfaces in their slab's thickness and in how fully they're ended."], "members": [{"member": "C2H6", "note": "1.0 per nm²; no bond to the surface; its class is unchecked against measurements", "r²SCAN+rVV10": -0.14, "rev-vdW-DF2": -0.15, "RPBE-D3": -0.17, "HSE06-D3": -0.2, "ωB97M-V": -0.19}, {"member": "EtOH", "note": "1.0 per nm²; no bond to the surface; its class is unchecked against measurements", "r²SCAN+rVV10": -0.22, "rev-vdW-DF2": -0.21, "RPBE-D3": -0.24, "HSE06-D3": -0.27, "ωB97M-V": -0.25}, {"member": "EtSH", "note": "1.0 per nm²; no bond to the surface; its class is unchecked against measurements", "r²SCAN+rVV10": -0.25, "rev-vdW-DF2": -0.25, "RPBE-D3": -0.28, "HSE06-D3": -0.35, "ωB97M-V": -0.31}], "agreement": {"margin": 0.05, "all methods": {"on_each_member's_sign": {"agree": 3, "disagree": 0}, "on_each_pair's_order": {"agree": 2, "disagree": 0, "too_close_to_tell": 1}}, "rev-vdW-DF2 against r²SCAN+rVV10": {"on_each_member's_sign": {"agree": 3, "disagree": 0}, "on_each_pair's_order": {"agree": 2, "disagree": 0, "too_close_to_tell": 1}, "mean_difference": 0.0, "mean_absolute_difference_as_percent_of_the_mean_size": 3.3, "mean_absolute_difference_in_changes_between_members_as_percent_of_their_mean_size": 18.2}, "RPBE-D3 against r²SCAN+rVV10": {"on_each_member's_sign": {"agree": 3, "disagree": 0}, "on_each_pair's_order": {"agree": 2, "disagree": 0, "too_close_to_tell": 1}, "mean_difference": -0.0267, "mean_absolute_difference_as_percent_of_the_mean_size": 13.1, "mean_absolute_difference_in_changes_between_members_as_percent_of_their_mean_size": 9.1}, "HSE06-D3 against r²SCAN+rVV10": {"on_each_member's_sign": {"agree": 3, "disagree": 0}, "on_each_pair's_order": {"agree": 2, "disagree": 0, "too_close_to_tell": 1}, "mean_difference": -0.07, "mean_absolute_difference_as_percent_of_the_mean_size": 34.4, "mean_absolute_difference_in_changes_between_members_as_percent_of_their_mean_size": 45.5}, "ωB97M-V against r²SCAN+rVV10": {"on_each_member's_sign": {"agree": 3, "disagree": 0}, "on_each_pair's_order": {"agree": 2, "disagree": 0, "too_close_to_tell": 1}, "mean_difference": -0.0467, "mean_absolute_difference_as_percent_of_the_mean_size": 23.0, "mean_absolute_difference_in_changes_between_members_as_percent_of_their_mean_size": 27.3}}}]}